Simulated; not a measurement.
{"series": "Wet etching by H₃O⁺ (hydrolysis), with no further water molecules: SiF₃ bound to SiH₃ through a bridge", "what_changes": "the bridge", "about": "These values are gathered from the members' own records, and the series may have further members that aren't given here. A pair of members is compared in the methods that have both. The methods disagree on it if two put it in opposite orders, each by more than any stated margin, and it's otherwise too close to tell if one is within that margin. Signs are counted likewise. A percentage is null where the mean size is within the margin. Agreement between methods doesn't show that they're right.", "quantities": [{"quantity": "the free-energy barrier at 25 °C, in kJ/mol, as the largest rise from the separate reactants, their complex or an intermediate", "methods_and_checks": ["Each cluster is a free molecule, whose name gives the bond that breaks after a dash, or as atoms 1 and 2 of its SMILES, and one step's rate isn't a film's etch rate. The functionals' values are def2-TZVPD single points by PySCF 2.15.1, in SMD water unless another continuum is named, on B3LYP-D4's structures, which a learned potential proposed, and with B3LYP-D4's vibrations. Any CCSD(T) is Psi4 1.11's DLPNO, with MP2's correction to the basis limit and ωB97M-V's solvation. The separate reactants are the cluster alone, and the etchant with its waters, each at 1 mol/L but for water, which is pure. Every method's barrier is along the path whose top is the lowest found by ωB97M-V, though it may start from a minimum beside that path, and every method's highest free energy is on that same path, which needn't be the lowest by the other methods. These calculations missed their check against measurements. ωB97M-V's barriers are 13 kJ/mol (17%) off on average for molecules in water, and order 49 of 53 clearly different pairs rightly, but its differences are about as far off as the measured ones are large. Against films' etch rates it's 27 kJ/mol (30%) off for Si, Ge and their compounds, and 44 (54%) too low for metals' oxides. It orders only 24 of 35 clear pairs of films rightly, and wrongly makes nitride faster than silica in dilute HF, and Ge slower than Si in H₂O₂.", "The continuum alone hydrates a small ion too weakly, so with few waters the separate reactants lie too high, by tens of kJ/mol where there are none, and the levels above them are too low. The barrier can still be much higher, with so little water to carry a proton or hydrate the group that leaves.", "Water's own path also runs in such a bath, so a barrier above water's doesn't mean that this etchant slows the step."], "members": [{"member": "SiF₃–OSiH₃", "note": "Associative. Its record lists a doubt.", "ωB97M-V": 109.9, "PBE0-D3(BJ)": 110.7, "r²SCAN-D4": 111.0, "LC-ωPBE-D3(BJ)": 113.3, "CCSD(T)": 115.1, "ωB97M-V in C-PCM": 99.5}, {"member": "SiF₃–NHSiH₃", "note": "Associative.", "ωB97M-V": 90.8, "PBE0-D3(BJ)": 91.7, "r²SCAN-D4": 89.7, "LC-ωPBE-D3(BJ)": 97.5, "CCSD(T)": 91.4, "ωB97M-V in C-PCM": 94.7}, {"member": "SiF₃–N(SiH₃)₂", "note": "Associative.", "ωB97M-V": 93.8, "PBE0-D3(BJ)": 95.1, "r²SCAN-D4": 90.0, "LC-ωPBE-D3(BJ)": 98.0, "CCSD(T)": 96.0, "ωB97M-V in C-PCM": 85.5}], "agreement": {"margin": 4.0, "all methods": {"on_each_member's_sign": {"agree": 3, "disagree": 0}, "on_each_pair's_order": {"agree": 2, "disagree": 1}}, "PBE0-D3(BJ) against ωB97M-V": {"on_each_member's_sign": {"agree": 3, "disagree": 0}, "on_each_pair's_order": {"agree": 2, "disagree": 0, "too_close_to_tell": 1}, "mean_difference": 1.0, "mean_absolute_difference_as_percent_of_the_mean_size": 1.0, "mean_absolute_difference_in_changes_between_members_as_percent_of_their_mean_size": 2.6}, "r²SCAN-D4 against ωB97M-V": {"on_each_member's_sign": {"agree": 3, "disagree": 0}, "on_each_pair's_order": {"agree": 2, "disagree": 0, "too_close_to_tell": 1}, "mean_difference": -1.27, "mean_absolute_difference_as_percent_of_the_mean_size": 2.0, "mean_absolute_difference_in_changes_between_members_as_percent_of_their_mean_size": 25.7}, "LC-ωPBE-D3(BJ) against ωB97M-V": {"on_each_member's_sign": {"agree": 3, "disagree": 0}, "on_each_pair's_order": {"agree": 2, "disagree": 0, "too_close_to_tell": 1}, "mean_difference": 4.77, "mean_absolute_difference_as_percent_of_the_mean_size": 4.9, "mean_absolute_difference_in_changes_between_members_as_percent_of_their_mean_size": 17.3}, "CCSD(T) against ωB97M-V": {"on_each_member's_sign": {"agree": 3, "disagree": 0}, "on_each_pair's_order": {"agree": 2, "disagree": 0, "too_close_to_tell": 1}, "mean_difference": 2.67, "mean_absolute_difference_as_percent_of_the_mean_size": 2.7, "mean_absolute_difference_in_changes_between_members_as_percent_of_their_mean_size": 24.1}, "ωB97M-V in C-PCM against ωB97M-V": {"on_each_member's_sign": {"agree": 3, "disagree": 0}, "on_each_pair's_order": {"agree": 2, "disagree": 0, "too_close_to_tell": 1}, "mean_difference": -4.93, "mean_absolute_difference_as_percent_of_the_mean_size": 7.7, "mean_absolute_difference_in_changes_between_members_as_percent_of_their_mean_size": 74.9}}}, {"quantity": "the path's highest free energy above the separate reactants at 25 °C, in kJ/mol", "methods_and_checks": ["Each cluster is a free molecule, whose name gives the bond that breaks after a dash, or as atoms 1 and 2 of its SMILES, and one step's rate isn't a film's etch rate. The functionals' values are def2-TZVPD single points by PySCF 2.15.1, in SMD water unless another continuum is named, on B3LYP-D4's structures, which a learned potential proposed, and with B3LYP-D4's vibrations. Any CCSD(T) is Psi4 1.11's DLPNO, with MP2's correction to the basis limit and ωB97M-V's solvation. The separate reactants are the cluster alone, and the etchant with its waters, each at 1 mol/L but for water, which is pure. Every method's barrier is along the path whose top is the lowest found by ωB97M-V, though it may start from a minimum beside that path, and every method's highest free energy is on that same path, which needn't be the lowest by the other methods. These calculations missed their check against measurements. ωB97M-V's barriers are 13 kJ/mol (17%) off on average for molecules in water, and order 49 of 53 clearly different pairs rightly, but its differences are about as far off as the measured ones are large. Against films' etch rates it's 27 kJ/mol (30%) off for Si, Ge and their compounds, and 44 (54%) too low for metals' oxides. It orders only 24 of 35 clear pairs of films rightly, and wrongly makes nitride faster than silica in dilute HF, and Ge slower than Si in H₂O₂.", "The continuum alone hydrates a small ion too weakly, so with few waters the separate reactants lie too high, by tens of kJ/mol where there are none, and the levels above them are too low. The barrier can still be much higher, with so little water to carry a proton or hydrate the group that leaves.", "Water's own path also runs in such a bath, so a barrier above water's doesn't mean that this etchant slows the step."], "members": [{"member": "SiF₃–OSiH₃", "ωB97M-V": 109.9, "PBE0-D3(BJ)": 110.7, "r²SCAN-D4": 111.0, "LC-ωPBE-D3(BJ)": 113.3, "CCSD(T)": 115.1, "ωB97M-V in C-PCM": 99.5}, {"member": "SiF₃–NHSiH₃", "ωB97M-V": 76.7, "PBE0-D3(BJ)": 76.5, "r²SCAN-D4": 71.8, "LC-ωPBE-D3(BJ)": 80.6, "CCSD(T)": 79.1, "ωB97M-V in C-PCM": 63.3}, {"member": "SiF₃–N(SiH₃)₂", "ωB97M-V": 93.8, "PBE0-D3(BJ)": 95.1, "r²SCAN-D4": 90.0, "LC-ωPBE-D3(BJ)": 98.0, "CCSD(T)": 96.0, "ωB97M-V in C-PCM": 85.5}], "agreement": {"margin": 4.0, "all methods": {"on_each_member's_sign": {"agree": 3, "disagree": 0}, "on_each_pair's_order": {"agree": 3, "disagree": 0}}, "PBE0-D3(BJ) against ωB97M-V": {"on_each_member's_sign": {"agree": 3, "disagree": 0}, "on_each_pair's_order": {"agree": 3, "disagree": 0}, "mean_difference": 0.633, "mean_absolute_difference_as_percent_of_the_mean_size": 0.8, "mean_absolute_difference_in_changes_between_members_as_percent_of_their_mean_size": 4.5}, "r²SCAN-D4 against ωB97M-V": {"on_each_member's_sign": {"agree": 3, "disagree": 0}, "on_each_pair's_order": {"agree": 3, "disagree": 0}, "mean_difference": -2.53, "mean_absolute_difference_as_percent_of_the_mean_size": 3.5, "mean_absolute_difference_in_changes_between_members_as_percent_of_their_mean_size": 18.1}, "LC-ωPBE-D3(BJ) against ωB97M-V": {"on_each_member's_sign": {"agree": 3, "disagree": 0}, "on_each_pair's_order": {"agree": 3, "disagree": 0}, "mean_difference": 3.83, "mean_absolute_difference_as_percent_of_the_mean_size": 4.1, "mean_absolute_difference_in_changes_between_members_as_percent_of_their_mean_size": 2.4}, "CCSD(T) against ωB97M-V": {"on_each_member's_sign": {"agree": 3, "disagree": 0}, "on_each_pair's_order": {"agree": 3, "disagree": 0}, "mean_difference": 3.27, "mean_absolute_difference_as_percent_of_the_mean_size": 3.5, "mean_absolute_difference_in_changes_between_members_as_percent_of_their_mean_size": 9.0}, "ωB97M-V in C-PCM against ωB97M-V": {"on_each_member's_sign": {"agree": 3, "disagree": 0}, "on_each_pair's_order": {"agree": 3, "disagree": 0}, "mean_difference": -10.7, "mean_absolute_difference_as_percent_of_the_mean_size": 11.4, "mean_absolute_difference_in_changes_between_members_as_percent_of_their_mean_size": 15.4}}}]}